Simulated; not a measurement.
{"material": "amorphous Si₁₀Ge₈Ga₇Te₇₅", "family": "chalcogenide glasses", "design": {"Ge": 8, "As": 0, "Sb": 0, "Si": 10, "Ga": 7, "chalcogens": {"Te": 100}}, "nominal_atomic_percent": {"Si": 10, "Ge": 8, "Ga": 7, "Te": 75.0}, "method": "One small cell of this glass, which a learned potential quenched from the melt. r²SCAN-D3 in the DFT code relaxed the atoms without spin, in a cell whose volume the potential had set, and HSE06 was run on the result. A gap lies between a cell's highest filled and lowest empty levels at Γ. The gap without tail states leaves about four orbitals per hundred atoms out of each band. The formation energy is from the elements' crystals, with no correction. The quench is many orders of magnitude faster than any real melt's, and the glass has no hydrogen or pores, so a deposited film may be denser or lighter. This composition may crystallise or unmix when it is really melted. In tests r²SCAN-D3 lowered the potential's resting cells by 20 to 75 meV/atom, so the potential's structures are approximate.", "check_against_measurements": "None of these values has been checked against measurements.", "atoms_in_the_cell": {"Ga": 4, "Ge": 7, "Si": 8, "Te": 59}, "shows_crystalline_order": false, "formation_energy_ev_per_atom": 0.003, "r2scan_gap_ev": 0.506, "r2scan_gap_without_tail_states_ev": 0.963, "hse06_gap_ev": 0.842, "hse06_gap_without_tail_states_ev": 1.326, "relaxation": {"converged": true, "steps": 42, "energy_change_ev": -2.897, "largest_force_left_ev_per_angstrom": 0.029}, "structure_from_the_learned_potential": {"cubic_cell_side_angstrom": 14.072, "positions_angstrom": {"Ga": [[11.949, 2.82, 7.627], [3.349, 10.374, 9.699], [9.611, 0.312, 9.443], [11.114, 7.452, 7.39]], "Ge": [[5.196, 4.087, 7.299], [8.612, 2.292, 2.361], [8.99, 3.899, 6.391], [12.062, 9.874, 5.382], [6.31, 7.003, 13.903], [10.384, 7.754, 11.194], [3.433, 4.137, 5.34]], "Si": [[6.348, 5.452, 3.624], [13.929, 0.772, 13.298], [5.92, 12.369, 7.718], [6.169, 4.052, 11.494], [0.127, 4.988, 5.213], [2.866, 13.124, 0.056], [11.478, 13.771, 1.903], [13.753, 7.454, 2.431]], "Te": [[6.235, 6.338, 5.981], [1.933, 0.088, 12.018], [9.098, 6.919, 13.469], [6.849, 2.183, 0.464], [12.818, 8.124, 0.175], [2.981, 9.884, 7.042], [8.759, 4.78, 3.309], [3.409, 2.336, 9.044], [5.377, 12.906, 13.846], [13.717, 0.974, 8.121], [1.209, 2.719, 5.299], [8.7, 13.892, 11.859], [9.815, 2.961, 9.182], [4.706, 3.618, 3.098], [12.523, 5.435, 3.377], [11.295, 10.215, 11.375], [8.075, 0.215, 3.852], [5.588, 9.235, 12.735], [6.881, 2.229, 6.397], [5.007, 12.373, 10.046], [4.592, 5.135, 13.137], [2.068, 4.548, 10.076], [5.818, 10.036, 6.72], [4.504, 13.827, 6.143], [8.737, 11.163, 11.705], [12.165, 13.468, 9.745], [12.693, 4.495, 13.166], [14.037, 9.631, 3.696], [13.106, 13.492, 3.843], [2.106, 12.543, 6.661], [10.823, 2.198, 5.406], [1.428, 7.236, 13.129], [12.997, 9.264, 7.735], [2.768, 6.491, 8.233], [12.465, 2.08, 11.724], [0.319, 8.257, 10.634], [12.673, 12.743, 13.993], [2.078, 10.731, 0.263], [2.202, 6.543, 5.058], [1.085, 10.919, 10.892], [5.754, 11.591, 2.19], [11.324, 12.369, 5.607], [2.41, 0.433, 2.136], [6.522, 5.339, 9.403], [12.949, 5.323, 7.423], [10.187, 8.827, 1.12], [1.998, 6.58, 1.96], [5.473, 1.711, 10.847], [3.223, 10.647, 2.794], [9.05, 7.756, 8.975], [9.27, 12.531, 2.036], [5.96, 7.61, 2.38], [12.135, 5.804, 10.789], [4.368, 8.104, 10.523], [8.379, 12.955, 7.554], [11.016, 2.106, 1.369], [0.692, 2.32, 1.043], [10.161, 8.161, 5.034], [8.386, 3.477, 12.633]]}}, "structure_relaxed_by_dft": {"cubic_cell_side_angstrom": 14.072, "positions_angstrom": {"Ga": [[12.041, 2.761, 7.805], [3.283, 10.582, 9.917], [9.631, 0.282, 9.213], [11.552, 7.47, 7.744]], "Ge": [[5.434, 4.105, 6.755], [8.573, 2.208, 1.999], [9.129, 3.83, 6.258], [12.302, 10.117, 6.018], [6.461, 6.769, 13.423], [9.966, 7.486, 11.627], [3.397, 4.041, 5.191]], "Si": [[6.285, 5.302, 3.201], [0.016, 1.066, 13.137], [5.94, 12.449, 7.835], [6.337, 3.912, 10.82], [0.134, 5.008, 5.504], [2.984, 13.282, 0.101], [11.381, 13.693, 1.426], [13.554, 7.614, 2.868]], "Te": [[6.052, 6.44, 5.431], [2.288, 0.535, 12.138], [9.005, 6.003, 13.791], [6.669, 2.743, 0.252], [12.12, 8.579, 1.013], [2.989, 9.99, 7.288], [8.715, 4.511, 3.279], [3.443, 2.364, 8.7], [5.518, 13.25, 0.034], [13.742, 1.064, 8.912], [1.139, 2.68, 5.416], [8.634, 13.519, 11.45], [9.736, 2.901, 9.078], [4.564, 3.505, 2.852], [12.542, 5.435, 3.666], [9.901, 9.918, 12.582], [8.069, 0.133, 3.486], [6.44, 8.813, 11.81], [7.012, 2.138, 6.06], [5.312, 12.152, 10.238], [4.752, 4.951, 12.539], [2.15, 4.37, 10.159], [5.657, 10.23, 6.619], [4.436, 13.991, 6.402], [9.245, 11.092, 10.095], [11.925, 12.989, 9.163], [12.092, 4.499, 13.598], [0.265, 9.358, 4.512], [12.882, 12.609, 3.065], [2.023, 12.638, 6.819], [11.169, 2.207, 5.453], [1.136, 6.713, 13.405], [13.246, 9.405, 8.374], [2.913, 6.756, 8.971], [12.913, 2.621, 11.497], [0.01, 8.785, 11.605], [12.622, 13.055, 13.37], [2.12, 10.895, 0.186], [2.268, 6.414, 5.348], [1.166, 11.346, 11.21], [5.775, 11.014, 1.66], [11.999, 12.72, 5.794], [2.221, 0.352, 2.226], [6.71, 5.338, 8.807], [13.123, 5.259, 7.853], [9.488, 8.08, 1.68], [1.837, 7.328, 1.862], [5.621, 1.585, 10.255], [3.287, 11.154, 2.784], [9.308, 7.747, 9.109], [9.034, 12.781, 1.295], [5.849, 7.423, 1.814], [12.202, 6.167, 11.337], [3.709, 8.25, 11.243], [8.361, 12.901, 7.266], [11.194, 2.16, 1.607], [0.579, 2.392, 1.135], [10.32, 8.447, 5.615], [8.448, 3.178, 12.107]]}}, "run_times": ["a learned potential's quench at 0.5 K/ps in LAMMPS, 4 melts to a run, 4 runs (400 atoms): 5,703 to 6,991 s each on 4 vCPUs (AMD EPYC).", "a learned potential's quench of 6 small cells in LAMMPS (80 atoms): 250 s on 4 vCPUs (AMD EPYC).", "r²SCAN-D3 relaxation, 6 runs (78 to 82 atoms): 161 to 599 s each on 16 vCPUs (AMD EPYC, Intel Xeon).", "r²SCAN-D3 single point, 6 runs (78 to 82 atoms): 8 to 19 s each on 16 vCPUs (AMD EPYC, Intel Xeon).", "HSE06 single point, 6 runs (78 to 82 atoms): 34 to 101 s each on 16 vCPUs (AMD EPYC, Intel Xeon)."]}